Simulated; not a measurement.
{"formula": "Sr2Ca3As4", "space_group": "P2_1/c", "property": "phonon spectrum", "method": {"name": "harmonic phonons by finite displacements in r²SCAN+rVV10", "program": "The DFT code for the forces and phonopy 4.13 for the interpolation, with our own scripts for the force constants and sums", "known_error": "In our tests of r²SCAN on insulators without moments, the highest optical frequency at Γ, without any longitudinal shift, was typically 1.3% from the measured one (91 crystals) and the entropy at 298 K 1.2% (62), with nine in ten within about 6 and 4%, but one soft polar mode was 30% too low."}, "notes": ["The force constants are from frozen waves at 8 distinct wavevectors, on a superlattice that is at least 15 Å across.", "The LO–TO splitting is from Born charges and ε∞ found by perturbation theory with r²SCAN.", "The optical frequencies at Γ are without the shift of the longitudinal modes.", "The sums over the modes are given whether or not the crystal survives to each temperature, and leave out anharmonicity and thermal expansion.", "An instability between the calculated wavevectors could be missed, as could a weak one to a uniform strain.", "The Debye temperature is that of a Debye spectrum with the same mean frequency, and can lie far from the usual one, which rests on the sound waves.", "The dispersion's lines are in the reciprocal axes of the conventional cell, and run from Γ up to the wave that doubles the primitive cell. A point with * is interpolated, which is least sure for the lowest branches, and can make a real mode imaginary. At ζ = 0 the longitudinal modes have their shift for that direction.", "Wavevectors q are in the reciprocal axes of the conventional cell."], "caution": "The crystal's structure or ground state is in some doubt; see the notes after the results.", "structure": {"cell": {"a": 8.422, "b": 7.887, "c": 7.839, "beta": 113.66}, "sites": [["Sr", "4e", 0.3115, 0.1815, 0.451], ["Ca", "2a", 0, 0, 0], ["Ca", "4e", 0.2819, 0.6516, 0.2846], ["As", "4e", 0.0042, 0.1145, 0.6151], ["As", "4e", 0.3969, 0.5381, 0.6763]], "relaxed_in": "r²SCAN+rVV10", "starting_structure": "a guess, made by putting other elements into another crystal's structure, and relaxing or resizing it with learned potentials"}, "values": {"has_imaginary_modes": false, "highest_frequency_cm-1": 252, "optical_frequencies_at_gamma_cm-1": [59, 61, 66, 84, 89, 90, 93, 94, 96, 105, 107, 107, 108, 109, 111, 112, 113, 116, 117, 118, 122, 123, 127, 130, 130, 132, 145, 148, 148, 151, 156, 158, 159, 165, 166, 166, 177, 178, 180, 180, 190, 199, 200, 204, 210, 219, 226, 233, 235, 240, 240], "highest_longitudinal_frequency_at_gamma_cm-1": 252, "frequencies_at_zone_boundary_cm-1": {"q = (1/2, 0, 0)": [38, 57, 59, 62, 72, 74, 74, 84, 89, 92, 94, 95, 98, 101, 103, 103, 105, 108, 109, 110, 111, 120, 121, 121, 128, 128, 129, 129, 138, 140, 141, 149, 156, 160, 162, 164, 167, 168, 170, 174, 175, 182, 189, 190, 204, 208, 210, 214, 219, 223, 234, 239, 240, 243], "q = (0, 1/2, 0)": [43, 43, 62, 62, 71, 71, 79, 79, 91, 91, 95, 95, 99, 99, 106, 106, 109, 109, 114, 114, 118, 118, 120, 120, 124, 124, 127, 127, 135, 135, 146, 146, 153, 153, 159, 159, 171, 171, 174, 174, 181, 181, 195, 195, 199, 199, 210, 210, 225, 225, 234, 234, 245, 245], "q = (0, 0, 1/2)": [51, 51, 63, 63, 70, 70, 82, 82, 90, 90, 95, 95, 100, 100, 102, 102, 107, 107, 111, 111, 117, 117, 119, 119, 127, 127, 129, 129, 130, 130, 148, 148, 150, 150, 161, 161, 173, 173, 177, 177, 179, 179, 183, 183, 209, 209, 215, 215, 225, 225, 234, 234, 241, 241], "q = (1/2, 0, 1/2)": [52, 52, 58, 58, 70, 70, 82, 82, 90, 90, 96, 96, 98, 98, 105, 105, 106, 106, 113, 113, 117, 117, 123, 123, 127, 127, 132, 132, 134, 134, 144, 144, 150, 150, 162, 162, 166, 166, 176, 176, 179, 179, 189, 189, 207, 207, 210, 210, 225, 225, 237, 237, 241, 241], "q = (1/2, 1/2, 0)": [58, 58, 68, 68, 72, 72, 85, 85, 87, 87, 92, 92, 96, 96, 102, 102, 109, 109, 113, 113, 119, 119, 121, 121, 126, 126, 128, 128, 135, 135, 143, 143, 150, 150, 160, 160, 167, 167, 177, 177, 179, 179, 189, 189, 205, 205, 217, 217, 224, 224, 232, 232, 244, 244], "q = (0, 1/2, 1/2)": [59, 59, 64, 64, 78, 78, 80, 80, 86, 86, 90, 90, 98, 98, 102, 102, 106, 106, 112, 112, 112, 112, 120, 120, 130, 130, 131, 131, 138, 138, 142, 142, 152, 152, 160, 160, 168, 168, 172, 172, 181, 181, 190, 190, 206, 206, 218, 218, 228, 228, 234, 234, 243, 243], "q = (1/2, 1/2, 1/2)": [62, 62, 68, 68, 80, 80, 80, 80, 87, 87, 91, 91, 96, 96, 96, 96, 101, 101, 110, 110, 115, 115, 117, 117, 128, 128, 129, 129, 143, 143, 147, 147, 157, 157, 159, 159, 165, 165, 179, 179, 180, 180, 187, 187, 200, 200, 219, 219, 228, 228, 231, 231, 245, 245]}, "dispersion_cm-1": {"(ζ, 0, 0)": {"ζ = 0": [0, 0, 0, 59, 61, 66, 85, 89, 92, 93, 94, 96, 105, 107, 107, 108, 109, 111, 112, 113, 116, 117, 118, 122, 127, 129, 130, 131, 133, 145, 148, 148, 156, 157, 159, 165, 166, 166, 173, 178, 178, 180, 183, 190, 199, 204, 210, 215, 219, 226, 235, 240, 240, 244], "ζ = 1/4*": [27, 32, 49, 60, 64, 67, 81, 85, 91, 93, 93, 95, 100, 104, 105, 107, 109, 110, 111, 115, 115, 120, 120, 121, 124, 127, 129, 130, 135, 143, 146, 150, 155, 157, 163, 163, 168, 169, 172, 173, 176, 181, 186, 191, 202, 205, 210, 214, 219, 224, 236, 236, 243, 243], "ζ = 1/2": [38, 57, 59, 62, 72, 74, 74, 84, 89, 92, 94, 95, 98, 101, 103, 103, 105, 108, 109, 110, 111, 120, 121, 121, 128, 128, 129, 129, 138, 140, 141, 149, 156, 160, 162, 164, 167, 168, 170, 174, 175, 182, 189, 190, 204, 208, 210, 214, 219, 223, 234, 239, 240, 243]}, "(0, ζ, 0)": {"ζ = 0": [0, 0, 0, 61, 64, 66, 85, 90, 91, 94, 95, 96, 105, 107, 107, 108, 109, 112, 113, 114, 117, 117, 118, 122, 123, 127, 129, 130, 132, 147, 148, 148, 151, 156, 158, 165, 166, 166, 171, 177, 178, 180, 187, 199, 200, 201, 204, 215, 219, 226, 233, 235, 240, 252], "ζ = 1/4*": [25, 33, 48, 54, 67, 71, 83, 85, 88, 89, 97, 97, 99, 102, 107, 107, 110, 111, 113, 115, 117, 118, 122, 122, 123, 127, 127, 132, 134, 139, 144, 151, 152, 153, 157, 163, 166, 172, 172, 174, 179, 185, 186, 199, 200, 202, 204, 214, 222, 226, 233, 235, 241, 249], "ζ = 1/2": [43, 43, 62, 62, 71, 71, 79, 79, 91, 91, 95, 95, 99, 99, 106, 106, 109, 109, 114, 114, 118, 118, 120, 120, 124, 124, 127, 127, 135, 135, 146, 146, 153, 153, 159, 159, 171, 171, 174, 174, 181, 181, 195, 195, 199, 199, 210, 210, 225, 225, 234, 234, 245, 245]}, "(0, 0, ζ)": {"ζ = 0": [0, 0, 0, 59, 61, 66, 86, 89, 91, 93, 94, 96, 105, 107, 107, 108, 109, 111, 112, 113, 116, 117, 118, 122, 126, 127, 129, 130, 133, 145, 148, 148, 151, 156, 159, 165, 165, 166, 166, 178, 180, 180, 189, 190, 199, 204, 210, 219, 226, 230, 234, 235, 240, 240], "ζ = 1/4*": [31, 33, 54, 62, 63, 67, 81, 84, 89, 92, 94, 99, 100, 101, 104, 107, 108, 110, 111, 112, 117, 118, 118, 120, 126, 127, 129, 130, 135, 139, 148, 148, 150, 152, 159, 164, 166, 170, 172, 177, 180, 181, 184, 189, 202, 208, 211, 221, 226, 226, 233, 238, 238, 241], "ζ = 1/2": [51, 51, 63, 63, 70, 70, 82, 82, 90, 90, 95, 95, 100, 100, 102, 102, 107, 107, 111, 111, 117, 117, 119, 119, 127, 127, 129, 129, 130, 130, 148, 148, 150, 150, 161, 161, 173, 173, 177, 177, 179, 179, 183, 183, 209, 209, 215, 215, 225, 225, 234, 234, 241, 241]}}, "density_of_states": {"bin_width_cm-1": 20, "percent_of_modes": [0, 1, 4, 8, 13, 17, 13, 10, 11, 6, 7, 8, 3]}, "mean_frequency_cm-1": 140, "mean_frequency_by_element_cm-1": {"Sr": 110, "Ca": 172, "As": 132}, "debye_temperature_of_the_mean_frequency_K": 269, "widest_gap_cm-1": 0, "zero_point_energy_meV_per_atom": 26.1, "vibrational_free_energy_meV_per_atom": {"50 K": 25, "100 K": 21, "200 K": -1, "298 K": -35, "600 K": -181, "1000 K": -434}, "vibrational_entropy_J_per_K_mol_atoms": {"50 K": 4.2, "100 K": 13.6, "200 K": 27.9, "298 K": 37.2, "600 K": 54.3, "1000 K": 66.9}, "isochoric_heat_capacity_J_per_K_mol_atoms": {"50 K": 8.9, "100 K": 17.8, "200 K": 22.7, "298 K": 23.9, "600 K": 24.7, "1000 K": 24.8}, "isochoric_specific_heat_at_298_K_J_per_g_K": 0.361, "mean_on_site_force_constant_N_per_m": {"Sr": 70, "Ca": 76, "As": 87}, "rms_displacement_along_one_axis_at_298_K_Å": {"Sr": 0.104, "Ca": 0.102, "As": 0.097}, "rms_displacement_along_one_axis_at_0_K_Å": {"Sr": 0.045, "Ca": 0.053, "As": 0.045}, "rms_displacement_by_axis_at_298_K_Å": {"Sr": {"a": 0.113, "b": 0.106, "c": 0.102}, "Ca": {"a": 0.103, "b": 0.1, "c": 0.105}, "As": {"a": 0.104, "b": 0.096, "c": 0.096}}}, "ground_state": {"method": "r²SCAN+rVV10", "program": "dft", "energy_above_hull_meV_per_atom": 0, "magnetic_order": "none"}, "notes_on_the_results": {"notes": ["The zone's boundary is listed only where a wave doubles the cell. The softest mode there has 51% of its kinetic energy on Sr, 38% on As and 10% on Ca. Sr moves furthest.", "The spectrum has no gap wider than 6 cm⁻¹.", "The remaining notes are on the crystal's structure and ground state.", "At its size, the gap in r²SCAN+rVV10 is typically 20 to 40% too narrow, by our tests, and can be under half the real one."]}, "run_times": {"this_property": ["r²SCAN+rVV10 single point, 132 runs: from 39 s (18 atoms, 128 k-points) to 4.0 min (36 atoms, 64 k-points) on 16 vCPUs (Intel Xeon), summing to 4.2 h.", "r²SCAN DFPT permittivity and Born charges with their ground state (18 atoms, 90 k-points, further k-points of its own for the field's response): 3.5 min on 16 vCPUs (Intel Xeon).", "phonopy, phonon spectrum and thermal properties from given force constants (18 atoms): 4 s on 4 vCPUs (AMD EPYC).", "phonopy, phonon density of states from given force constants (18 atoms): 2 s on 4 vCPUs (AMD EPYC).", "phonopy, phonon dispersion from given force constants (18 atoms): 1 s on 4 vCPUs (AMD EPYC).", "Together these used 69 vCPU-hours."]}}